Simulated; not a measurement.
{"property": "how strain changes a point defect's energies", "host": "4H-SiC", "formula": "SiC", "defect": "Sc on a site of Si paired with an interstitial H", "symbol": "Sc_Si–H_i", "method": "Plane-wave PAW DFT, in a supercell of 160 sites with one k-point away from Γ, Gaussian smearing of 0.01 eV and no symmetry, at 0 K and without vibrations, dispersion or spin–orbit coupling. Each charge starts from its own lowest site, structure and spin, which a search of many sites, rebonded shapes and random moves had found in r²SCAN and HSE06, without strain and with an older build. HSE06 relaxed the atoms to 0.005 eV/Å without strain, and to 0.01 at each strain of the series. DD-r²SCAN and r²SCAN each moved the atoms again, without strain. Each method has its own lattice and elastic constants, and its cutoff's middle is 510 eV in HSE06, 570 eV in DD-r²SCAN and 570 eV in r²SCAN. DD-r²SCAN is a dielectric-dependent global hybrid on r²SCAN, whose 15.1% of exact exchange is the inverse of r²SCAN's optical permittivity. G₀W₀ gives only the slope of the host's gap, on r²SCAN's orbitals and lattice and among 6×6×2 k-points. Each relaxed cell was searched for lower electronic states. A strained one starts from the unstrained structure and magnetic order, so another form may come lower under strain. Dipoles come from the stress less the perfect supercell's, averaged over the defect's own symmetry. Charged formation energies have Kumagai and Oba's correction, with r²SCAN's static permittivity and its slope in the strain. Their dipoles take the band edge's own slope, in place of the program's estimated offset.", "known_error": "Against measurements, and as a share of their mean size, HSE06 missed the volumes of 12 dopants in Si, Ge, GaAs and diamond by 20% on average, the pressure shifts of 16 levels in Si, Ge, GaAs and InP by 19%, and the traceless dipoles of 6 defects in Si and diamond by 26%, with every clear sign right. Most of those levels' shifts are largely the band's own. No other host was checked, and so no oxide or nitride.", "definitions": "Strain and stress are positive in tension. The conventional cell's a lies along x and its b in the plane of x and y, and tensors are listed as xx, yy, zz, yz, xz and xy. The elastic dipole is minus the formation energy's slope in the strain, with the atoms' chemical potentials fixed. The relaxation volume is that energy's slope in the pressure, where 1 Å³ is 6.24 meV/GPa. It's the crystal's change of volume at a fixed number of sites. An atom's listed neighbours are only its nearest, and may leave out bonds that are over about a tenth longer. A charged defect's values depend on where its electrons go, and have the Fermi level tied to the valence band's top unless they name the conduction band. Where a strain splits either edge, dipoles and slopes take its mean, while the series takes the highest valence state and the lowest conduction one. Under biaxial strain the crystal is a film on the named plane with a free face, and under uniaxial stress a bar along the named direction with free sides, both by linear elasticity. Slopes are for the printed orientation under each equivalent plane or direction. The series takes at each sign the one that lowers the energy most, as if the defect could turn. Each charge is oriented and turned by itself, so the difference of two charges' printed slopes needn't be a level's. The values hold only for the printed form and its copies under the host's symmetry. Any form on an unlike site or along an unlike bond (basal instead of along c, or the reverse) wasn't strained, though it can lie close in energy and have slopes of the other sign.", "notes": [], "host_crystal": {"space_group": "P6_3mc", "a_b_c_Å": {"HSE06": [3.073, 3.073, 10.056], "DD-r²SCAN": [3.069, 3.069, 10.048], "r²SCAN": [3.078, 3.078, 10.077]}, "volume_per_atom_Å3": {"HSE06": 10.28, "DD-r²SCAN": 10.25, "r²SCAN": 10.33}, "bulk_modulus_GPa": {"HSE06": 232, "DD-r²SCAN": 235, "r²SCAN": 227}, "elastic_constants_in_HSE06_GPa": {"C11": 528, "C12": 115, "C13": 57, "C33": 577, "C44": 171, "C66": 207}, "band_gap_eV": {"HSE06": 3.15, "DD-r²SCAN": 3.51, "r²SCAN": 2.61}, "gap_under_pressure_meV_per_GPa": {"HSE06": 2.3, "DD-r²SCAN": 3.0, "r²SCAN": 2.3, "G₀W₀": 4.4}, "dipole_to_add_per_unit_charge_for_the_conduction_band_in_HSE06_eV": [-2.6, -2.6, 6.8, 0.0, 0.0, 0.0]}, "states": [{"charge": 0, "net_spin_μB": 0, "structure_in_HSE06": {"point_group_within_0.1_Å": "m", "in_words": "One Sc has 4 C at 2.09 to 2.16 Å and 1 Si at 3.01 Å, and lies 0.17 Å from a site of Si, which in the perfect crystal has 4 neighbours at a mean 1.88 Å. One H lies between the sites, with 1 C at 1.08 Å. The host's other largest moves are C by 0.42 Å.", "nearest_atoms_Å": ["Sc 0.00 -1.53 0.53", "H 0.00 1.53 -0.53", "C 0.00 0.53 -0.12", "Si 0.00 0.14 -1.98", "C 1.70 -2.61 -0.03", "C -1.71 -2.62 -0.03", "C 0.00 -1.63 2.67"]}, "Bader_charges_and_volumes_in_HSE06": "Sc +1.81 e and 9.2 Å³; H +0.07 e and 2.4 Å³; the perfect host's C -2.86 e and 16.3 Å³; the perfect host's Si +2.86 e and 4.3 Å³", "elastic_dipole_eV": {"HSE06": [18.4, 16.8, 12.1, 0.6, 0.0, 0.0], "DD-r²SCAN": [18.8, 17.3, 12.3, 0.6, 0.0, 0.0], "r²SCAN": [18.2, 16.7, 11.9, 0.6, 0.0, 0.0]}, "relaxation_volume_Å3": {"HSE06": 10.9, "DD-r²SCAN": 11.0, "r²SCAN": 11.0}, "slopes_of_the_formation_energy": {"meV_per_%_of_biaxial_strain": {"(0 0 1)": {"HSE06": -328, "DD-r²SCAN": -338, "r²SCAN": -328}}, "meV_per_%_of_strain_under_uniaxial_stress": {"[1 0 0]": {"HSE06": -140, "DD-r²SCAN": -145, "r²SCAN": -140}, "[1 1 0], [0 1 0]": {"HSE06": -125, "DD-r²SCAN": -130, "r²SCAN": -127}}}}, {"charge": -2, "net_spin_μB": 0, "structure_in_HSE06": {"point_group_within_0.1_Å": "m", "in_words": "One H lies between the sites, with 3 Si at 1.83 to 1.85 Å and 1 Sc at 1.83 Å. One Sc has 1 H at 1.83 Å, 4 C at 2.12 to 2.16 Å and 5 Si at 2.99 to 3.06 Å, and lies on a site of Si, which in the perfect crystal has 4 neighbours at a mean 1.88 Å.", "nearest_atoms_Å": ["H 0.74 -0.42 0.34", "Sc -0.74 0.42 -0.34", "Si 0.74 -0.43 2.17", "Si 0.75 -2.17 -0.27", "Si 2.26 0.43 -0.27", "C -0.81 -1.58 -1.02", "C 0.97 1.49 -1.02", "C -2.52 1.45 -0.98", "C -0.82 0.47 1.81", "Si 0.80 1.37 -2.81", "Si -0.79 -1.38 -2.81"]}, "Bader_charges_and_volumes_in_HSE06": "H -0.68 e and 4.5 Å³; Sc +1.78 e and 8.8 Å³", "elastic_dipole_eV": {"HSE06": [17.1, 16.9, 20.6, 0.0, 0.0, -0.3], "DD-r²SCAN": [17.6, 17.3, 20.8, 0.0, 0.0, -0.3], "r²SCAN": [16.7, 16.3, 20.1, 0.0, 0.0, -0.3]}, "relaxation_volume_Å3": {"HSE06": 12.6, "DD-r²SCAN": 12.7, "r²SCAN": 12.5}, "relaxation_volume_with_the_Fermi_level_at_the_conduction_band_Å3": {"HSE06": 11.8, "DD-r²SCAN": 11.7, "r²SCAN": 11.8}, "slopes_of_the_formation_energy": {"meV_per_%_of_biaxial_strain": {"(0 0 1)": {"HSE06": -299, "DD-r²SCAN": -311, "r²SCAN": -294}}, "meV_per_%_of_strain_under_uniaxial_stress": {"[1 0 0], [0 1 0]": {"HSE06": -120, "DD-r²SCAN": -126, "r²SCAN": -120}, "[1 1 0]": {"HSE06": -115, "DD-r²SCAN": -120, "r²SCAN": -113}}}}], "levels": [{"transition": "(0/-2)", "above_the_valence_band_eV": {"HSE06": 2.62, "DD-r²SCAN": 2.73, "r²SCAN": 2.17}, "growth_of_its_distance_from_the_valence_band_meV_per_GPa": {"HSE06": 5, "DD-r²SCAN": 5, "r²SCAN": 5}, "growth_of_its_distance_from_the_conduction_band_meV_per_GPa": {"HSE06": -3, "DD-r²SCAN": -2, "r²SCAN": -2}}], "agreement_of_the_methods": "Each of the defect's volumes and slopes has 3 methods. Of the 10 that aren't close to zero, they agree on every sign, and their range is a median 4% of the largest size. They agree on the order of the charges' volumes.", "series_in_HSE06": {"hydrostatic_pressure": {"volume_change_%": [-1.5, 0.0, 1.5], "pressure_GPa": [3.6, 0.0, -3.38], "band_gap_eV": [3.153, 3.146, 3.138], "charge_0": {"change_in_formation_energy_meV": [239, 0, -234], "mean_distance_from_Sc_to_its_4_nearest_C_Å": [2.112, 2.123, 2.134], "mean_distance_from_H_to_its_1_nearest_C_Å": [1.082, 1.083, 1.085]}, "charge_-2": {"change_in_formation_energy_meV": [276, 0, -273], "mean_distance_from_H_to_its_3_nearest_Si_Å": [1.83, 1.84, 1.85], "mean_distance_from_Sc_to_its_1_nearest_H_Å": [1.828, 1.833, 1.839]}, "(0/-2)_above_the_valence_band_eV": [2.643, 2.624, 2.605]}, "biaxial_strain_on_(0 0 1)": {"strain_%": [-2.0, -1.0, 0.0, 1.0, 2.0], "stress_GPa": [-13.7, -6.58, 0.0, 6.06, 11.62], "volume_change_per_unit_strain": 1.8, "band_gap_eV": [2.986, 3.073, 3.146, 3.145, 3.042], "rise_of_the_valence_top_beyond_its_mean_slope_meV": [13, 3, 0, 64, 161], "charge_0": {"change_in_formation_energy_meV": [647, 326, 0, -329, -660], "mean_distance_from_Sc_to_its_4_nearest_C_Å": [2.093, 2.108, 2.123, 2.138, 2.154], "mean_distance_from_H_to_its_1_nearest_C_Å": [1.079, 1.081, 1.083, 1.085, 1.087]}, "charge_-2": {"change_in_formation_energy_meV": [550, 288, 0, -431, -936], "mean_distance_from_H_to_its_3_nearest_Si_Å": [1.818, 1.829, 1.84, 1.852, 1.864], "mean_distance_from_Sc_to_its_1_nearest_H_Å": [1.814, 1.823, 1.833, 1.844, 1.854]}, "(0/-2)_above_the_valence_band_eV": [2.576, 2.605, 2.624, 2.574, 2.486]}, "uniaxial_stress_along_[1 0 0]_unless_another_is_named": {"strain_%": [-1.0, 0.0, 1.0], "stress_GPa": [-5.12, 0.0, 4.87], "volume_change_per_unit_strain": 0.71, "band_gap_eV": [3.04, 3.146, 3.069], "rise_of_the_valence_top_beyond_its_mean_slope_meV": [55, 0, 50], "charge_0": {"direction": ["[1 1 0]", null, "[1 0 0]"], "change_in_formation_energy_meV": [121, 0, -145], "mean_distance_from_Sc_to_its_4_nearest_C_Å": [2.116, 2.123, 2.128], "mean_distance_from_H_to_its_1_nearest_C_Å": [1.082, 1.083, 1.084]}, "charge_-2": {"direction": ["[1 1 0]", null, "[1 0 0]"], "change_in_formation_energy_meV": [2, 0, -224], "mean_distance_from_H_to_its_3_nearest_Si_Å": [1.834, 1.84, 1.844], "mean_distance_from_Sc_to_its_1_nearest_H_Å": [1.834, 1.833, 1.84]}, "(0/-2)_above_the_valence_band_eV": [2.565, 2.624, 2.585]}}, "run_times": ["HSE06 relaxation and search for lower states of the perfect supercell, in the DFT code (160 atoms): 21 s on one H100.", "HSE06 relaxation and search for lower states, in the DFT code, 2 runs (161 atoms): 24 to 43 s each on one H100.", "HSE06 relaxations and searches for lower states under strain of the perfect supercell, in the DFT code, 4 runs (160 atoms): 33 to 60 s each on one H200.", "HSE06 relaxations and searches for lower states under strain, in the DFT code, 2 runs (161 atoms): 128 to 133 s each on one H100.", "DD-r²SCAN relaxation and search for lower states of the perfect supercell, in the DFT code (160 atoms): 26 s on one H100.", "DD-r²SCAN relaxation and search for lower states, in the DFT code, 2 runs (161 atoms): 31 s each on one H100.", "r²SCAN relaxation and search for lower states of the perfect supercell, in the DFT code (160 atoms): 89 s on 8 vCPUs (AMD EPYC).", "r²SCAN relaxation and search for lower states, in the DFT code, 2 runs (161 atoms): 132 to 142 s each on 8 vCPUs (AMD EPYC 9755)."]}